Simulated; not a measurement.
{"material": "Fdd2 TiP₂S₆(100) on P4/nmm BiOF(001)", "family": "junctions of semiconductors and insulators", "design": {"substrate": "BiOF", "film": "TiP2S6", "fit": 1}, "method": "One abrupt interface between two stoichiometric slabs in vacuum, at 0 K, with the film strained to the substrate. Indices are on the axes of each space group's standard setting. Each crystal was relaxed beforehand in r²SCAN+rVV10 in VASP. The learned potential PET-MAD ranked its faces and endings, and with D3 chose the arrangement, and but for magnetic metals and some other magnets set the film's thinning and inner displacements and each slab's far face, which DFT holds as they are. r²SCAN+rVV10 in our DFT code (PAW, 480 eV, dipole correction) relaxed up to 6 Å on each side of the interface, and the same atoms of each slab alone, for up to three pairs of endings. The values are those of the pair with the highest work of separation less the cost of its two cuts, which is the potential's less what the bare slabs gain in DFT. Band edges are those of the unstrained bulk crystals in HSE06, plus any spin–orbit shift, lined up by the atoms' potentials in each slab's middle, and followed to the interface along any field there. The spin–orbit shifts of BiOF are HSE06's own, on that build. They're how far the whole zone's edges move, against the mean potential, when the coupling is turned on.", "check_against_measurements": {"summary": "The valence offsets were compared with published measurements on 103 pairs, whatever face was measured, and the conduction offsets on 40, many of them derived from measured gaps. They were 0.91 and 0.93 eV off (root mean square). Half of the valence offsets were within 0.38 eV, but 19 missed by over 1 eV, and the worst by 3.9 eV. Sorted afterwards, those with a face that is said to be made neutral by a partly filled plane, or with a warning of a field, did no better than predicting no change, and those with a gap of over 6 eV were about 1.2 eV off. The work and the dipole are unchecked. About a fifth of the library was added after this comparison: most of its magnets, ordered alloys and semimetals, every crystal of over 24 atoms, and those with Pr, Nd or a noble gas.", "properties": {"valence offset": {"bar": "missed, with a mean error in a change of 0.92 eV, against a bar of 0.35 and 1.76 for predicting no change", "least_change_taken_as_resolved": "0.95 eV"}, "conduction offset": {"bar": "missed, with a mean error in a change of 0.70 eV, against a bar of 0.35 and 1.42 for predicting no change", "least_change_taken_as_resolved": "0.95 eV"}}}, "known_limit": "Our DFT code often warns that a k-mesh, which is shifted off Γ, lacks the crystal's symmetry. For 107 bulk crystals with that warning, the HSE06 gaps were within 0.1 eV of VASP's. Its effect on the slabs is untested.", "warnings": ["Nothing tests how far the two crystals would react in time, or whether this interface could be grown. Other faces, endings or oxygen contents can give very different values."], "caution": "Some of these results are doubtful; see the notes after them.", "substrate": {"formula": "BiOF", "space_group": "P4/nmm", "lattice_lengths_A": [3.729, 3.729, 6.179], "face": "(001)", "cells_in_the_ending": 1, "outer_planes_before_relaxing": "F, Bi at 0.8 Å, O₂ at 2.1 Å", "on_the_relaxed_bare_face": "each element's outermost atom lies at a depth of 0.0 Å for F, 0.8 Å for Bi and 2.1 Å for O", "hse06_gap_eV": 4.09, "r2scan_rvv10_gap_without_spin_orbit_coupling_eV": 3.78, "spin_orbit_coupling_included": true, "bare_ionisation_energy_eV": 7.45, "bare_electron_affinity_eV": 3.37}, "film": {"formula": "TiP2S6", "space_group": "Fdd2", "lattice_lengths_A": [7.633, 11.07, 21.064], "face": "(100)", "cells_in_the_ending": 1, "outer_planes_before_relaxing": "S₂, P at 1.2 Å, TiS₄ at 2.0 Å, P₂ at 3.0 Å (the cut goes through a plane of TiS₆, and leaves it partly filled, with S₂)", "on_the_relaxed_bare_face": "each element's outermost atom lies at a depth of 0.0 Å for S, 1.1 Å for P and 2.1 Å for Ti", "note": "The lattice lengths are the unstrained crystal's, and the bare levels the strained film's.", "hse06_gap_eV": 2.32, "r2scan_rvv10_gap_without_spin_orbit_coupling_eV": 1.57, "spin_orbit_coupling_included": false, "bare_ionisation_energy_eV": 7.02, "bare_electron_affinity_eV": 4.7}, "fit": "1 cell of TiP₂S₆(100) on 8 of BiOF(001), with [010] along [1-10], in 111.2 Å² and 234 atoms; the film is strained by +0.1% and −4.7% in the plane and +2.6% along its normal", "values": {"valence_offset_eV": 0.36, "conduction_offset_eV": -1.4, "work_of_separation_J_per_m2": 0.14, "shortest_distance_across_A": 2.82, "interface_dipole_eV": -0.06, "alignment": "straddling (type I), with the lower conduction edge in TiP₂S₆ and the higher valence edge in TiP₂S₆"}, "standard_errors": {}, "definitions": {"valence_offset_eV": "The film's valence edge less the substrate's.", "conduction_offset_eV": "The film's conduction edge less the substrate's.", "work_of_separation_J_per_m2": "The energy to part the interface into two relaxed slabs, with the film still strained.", "shortest_distance_across_A": "The shortest distance between an atom of the substrate and one of the film.", "interface_dipole_eV": "How far joining raises the film's levels against the substrate's, from where a common vacuum level puts them."}, "search": ["the learned potential PET-MAD, with D3's dispersion, relaxed 32 placings, and has a work of separation of 0.18 J/m² for this one", "BiOF ends, before relaxing and in one cell of its face, in F, Bi at 0.8 Å, O₂ at 2.1 Å", "TiP₂S₆ ends, before relaxing and in one cell of its face, in S₂, P at 1.2 Å, TiS₄ at 2.0 Å, P₂ at 3.0 Å (the cut goes through a plane of TiS₆, and leaves it partly filled, with S₂)"], "other_endings": [], "bonding": "shortest distance across 2.82 Å (S–F, the film's atom first); contacts within 1.17 times their covalent radii and 0.7 Å of both atoms' shortest: none", "structure": {"cell_A": [[-7.458, 7.458, 0.0], [-3.729, -11.187, 0.0], [0.0, 0.0, 53.76]], "symbols": "F Bi O O Bi F F Bi O O Bi F F Bi O O Bi F F Bi O O Bi F F Bi O O Bi F F Bi O O Bi F F Bi O O Bi F F Bi O O Bi F F Bi O O Bi F F Bi O O Bi F F Bi O O Bi F F Bi O O Bi F F Bi O O Bi F F Bi O O Bi F F Bi O O Bi F F Bi O O Bi F F Bi O O Bi F F Bi O O Bi F F Bi O O Bi F F Bi O O Bi F F Bi O O Bi F F Bi O O Bi F F Bi O O Bi F F Bi O O Bi F S S P S S Ti S S P P S S S Ti S S S P P S S S Ti S S S P P S S S Ti S S S P P S S S Ti S S S P P S S S Ti S S S P P S S S Ti S S S P P S S S Ti S S S P P S S S Ti S S S P P S S Ti S S P S S", "substrate_atoms": 144, "positions_from_the_learned_potential_A": [[-5.46, -3.56, 7.2], [-7.56, -1.98, 8.02], [-7.47, -3.75, 9.33], [-5.61, -1.88, 9.33], [-5.64, -3.79, 10.62], [-7.41, -1.79, 11.49], [-5.59, -3.73, 13.37], [-7.46, -1.86, 14.22], [-7.46, -3.73, 15.52], [-5.59, -1.86, 15.52], [-5.59, -3.73, 16.82], [-7.46, -1.86, 17.67], [-5.58, -3.87, 19.53], [-7.56, -1.88, 20.42], [-7.46, -3.73, 21.74], [-5.62, -1.87, 21.68], [-5.59, -3.64, 23.01], [-7.16, -1.82, 23.86], [-5.46, 0.17, 7.2], [-7.56, 1.75, 8.02], [-7.47, -0.02, 9.33], [-5.61, 1.85, 9.33], [-5.64, -0.06, 10.62], [-7.41, 1.94, 11.49], [-5.59, -0.0, 13.37], [-7.46, 1.86, 14.22], [-7.46, -0.0, 15.52], [-5.59, 1.86, 15.52], [-5.59, -0.0, 16.82], [-7.46, 1.86, 17.67], [-5.53, 0.2, 19.53], [-7.4, 1.84, 20.43], [-7.46, -0.01, 21.7], [-5.6, 1.86, 21.73], [-5.65, -0.14, 23.05], [-7.67, 2.05, 23.82], [-5.46, 3.9, 7.2], [-7.56, 5.47, 8.02], [-7.47, 3.71, 9.33], [-5.61, 5.58, 9.33], [-5.64, 3.67, 10.62], [-7.41, 5.67, 11.49], [-5.59, 3.73, 13.37], [-7.46, 5.59, 14.22], [-7.46, 3.73, 15.52], [-9.32, -5.59, 15.52], [-5.59, 3.73, 16.82], [-7.46, 5.59, 17.67], [-5.47, 3.54, 19.52], [-7.55, 5.61, 20.44], [-7.44, 3.73, 21.69], [-5.58, 5.58, 21.68], [-5.62, 3.78, 23.03], [-7.07, 5.5, 23.83], [-9.19, 0.17, 7.2], [-3.83, -5.71, 8.02], [-3.74, -7.48, 9.33], [-1.88, -5.61, 9.33], [-9.37, -0.06, 10.62], [-3.68, -5.52, 11.49], [-9.32, -0.0, 13.37], [-3.73, -5.59, 14.22], [-3.73, -7.46, 15.52], [-1.86, -5.59, 15.52], [-9.32, -0.0, 16.82], [-3.73, -5.59, 17.67], [-9.3, -0.22, 19.52], [-3.82, -5.58, 20.42], [-3.74, -7.44, 21.7], [-9.32, 1.84, 21.65], [-9.41, 0.02, 23.0], [-3.38, -5.54, 23.85], [-1.73, -3.56, 7.2], [-3.83, -1.98, 8.02], [-3.74, -3.75, 9.33], [-1.88, -1.88, 9.33], [-1.91, -3.79, 10.62], [-3.68, -1.79, 11.49], [-1.86, -3.73, 13.37], [-3.73, -1.86, 14.22], [-3.73, -3.73, 15.52], [-1.86, -1.86, 15.52], [-1.86, -3.73, 16.82], [-3.73, -1.86, 17.67], [-1.88, -3.49, 19.54], [-3.68, -1.89, 20.43], [-3.75, -3.72, 21.72], [-1.88, -1.85, 21.75], [-1.83, -3.9, 23.06], [-4.1, -1.78, 23.82], [-1.73, 0.17, 7.2], [-3.83, 1.75, 8.02], [-3.74, -0.02, 9.33], [-1.88, 1.85, 9.33], [-1.91, -0.06, 10.62], [-3.68, 1.94, 11.49], [-1.86, -0.0, 13.37], [-3.73, 1.86, 14.22], [-3.73, -0.0, 15.52], [-1.86, 1.86, 15.52], [-1.86, -0.0, 16.82], [-3.73, 1.86, 17.67], [-1.8, -0.14, 19.56], [-3.83, 1.87, 20.42], [-3.75, -0.0, 21.74], [-5.57, -9.34, 21.74], [-1.96, 0.02, 23.0], [-3.37, 1.91, 23.9], [-5.46, -7.28, 7.2], [-7.56, -5.71, 8.02], [-3.74, 3.71, 9.33], [-5.61, -5.61, 9.33], [-5.64, -7.52, 10.62], [-7.41, -5.52, 11.49], [-5.59, -7.46, 13.37], [-7.46, -5.59, 14.22], [-3.73, 3.73, 15.52], [-5.59, -5.59, 15.52], [-5.59, -7.46, 16.82], [-7.46, -5.59, 17.67], [-5.61, -7.27, 19.55], [-7.38, -5.62, 20.44], [-3.72, 3.72, 21.73], [-5.6, -5.58, 21.76], [-5.61, -7.58, 23.06], [-7.78, -5.55, 23.89], [-9.19, -3.56, 7.2], [-3.83, -9.44, 8.02], [-0.02, -0.02, 9.33], [-9.34, -1.88, 9.33], [-9.37, -3.79, 10.62], [-3.68, -9.25, 11.49], [-9.32, -3.73, 13.37], [-3.73, -9.32, 14.22], [0.0, 0.0, 15.52], [-9.32, -1.86, 15.52], [-9.32, -3.73, 16.82], [-3.73, -9.32, 17.67], [-9.35, -3.55, 19.56], [-3.68, -9.36, 20.44], [-7.46, 7.44, 21.78], [-9.34, -1.87, 21.76], [-9.29, -3.9, 23.05], [-3.77, -8.9, 23.9], [-7.36, -4.47, 46.56], [-5.63, -1.48, 46.36], [-6.3, -3.29, 45.5], [-2.03, -1.98, 45.1], [-4.66, -3.94, 44.48], [-4.31, -1.58, 44.5], [-8.79, -1.04, 44.59], [-3.89, -10.4, 44.72], [-7.39, -2.27, 43.82], [-1.66, -0.33, 44.0], [-5.95, -1.19, 42.82], [-4.14, -7.49, 42.95], [-3.45, 0.53, 43.63], [-10.12, -1.99, 42.82], [-7.07, 4.92, 42.57], [-8.33, -3.6, 42.62], [-1.78, -5.15, 42.64], [-0.92, -1.09, 42.04], [-2.74, -6.69, 41.75], [-3.91, -10.65, 41.09], [-6.34, 2.14, 40.93], [-9.07, -0.73, 41.01], [-8.25, 3.64, 40.86], [-5.13, -4.56, 40.67], [-2.38, -1.95, 40.96], [-7.68, -6.7, 40.67], [-3.67, -5.75, 39.97], [-5.53, 3.58, 39.78], [-2.09, -4.84, 39.07], [-7.9, -3.76, 38.96], [-7.0, 4.74, 39.05], [-6.4, -5.66, 38.89], [-3.43, 1.17, 38.75], [-4.49, -7.17, 38.81], [-5.56, -1.38, 38.72], [-4.59, 2.65, 38.02], [-6.46, -2.95, 37.81], [-7.42, -6.98, 37.11], [-2.62, -1.57, 37.02], [-5.3, -4.42, 37.08], [-4.54, -0.07, 36.94], [-8.87, -0.86, 36.78], [-6.03, 1.84, 36.87], [-3.94, -10.44, 36.76], [-7.4, -2.02, 36.05], [-1.8, -0.15, 35.86], [-5.82, -1.11, 35.15], [-4.17, -7.49, 35.05], [-3.27, 1.01, 35.14], [-10.12, -1.93, 34.97], [-7.16, 4.9, 34.83], [-8.22, -3.44, 34.9], [-1.83, -5.11, 34.81], [-0.87, -1.08, 34.11], [-2.73, -6.68, 33.89], [-3.69, -10.71, 33.19], [-6.35, 2.15, 33.1], [-9.03, -0.69, 33.17], [-8.27, 3.66, 33.02], [-5.14, -4.58, 32.86], [-2.3, -1.89, 32.95], [-7.67, -6.71, 32.84], [-3.67, -5.75, 32.14], [-5.52, 3.56, 31.94], [-2.09, -4.85, 31.24], [-8.0, -3.87, 30.8], [-6.98, 4.75, 31.24], [-6.37, -5.71, 31.05], [-3.49, 1.11, 30.98], [-4.46, -7.2, 30.99], [-5.83, -1.36, 30.79], [-4.59, 2.61, 30.18], [-6.49, -2.99, 29.79], [-7.31, -7.08, 29.27], [-2.71, -1.75, 29.51], [-5.16, -4.44, 29.33], [-4.49, -0.16, 29.17], [-8.93, -1.33, 28.16], [-5.95, 1.79, 28.95], [-3.9, -10.63, 29.32], [-7.15, -2.23, 27.8], [-1.69, -0.45, 28.37], [-5.59, -1.15, 27.14], [-3.02, 0.78, 27.48], [-9.8, -3.51, 27.53], [-6.37, 5.27, 27.47], [-7.56, -3.89, 26.72], [-0.68, -1.53, 26.73], [-3.84, -10.88, 25.8], [-2.01, -2.7, 25.97]], "relaxed_positions_A": [[-5.46, -3.56, 7.2], [-7.56, -1.98, 8.02], [-7.47, -3.75, 9.33], [-5.61, -1.88, 9.33], [-5.64, -3.79, 10.62], [-7.41, -1.79, 11.49], [-5.59, -3.73, 13.37], [-7.46, -1.86, 14.22], [-7.46, -3.73, 15.52], [-5.59, -1.86, 15.52], [-5.59, -3.73, 16.82], [-7.46, -1.86, 17.67], [-5.57, -3.85, 19.55], [-7.53, -1.88, 20.41], [-7.45, -3.74, 21.72], [-5.6, -1.87, 21.68], [-5.58, -3.66, 22.99], [-7.17, -1.82, 23.85], [-5.46, 0.17, 7.2], [-7.56, 1.75, 8.02], [-7.47, -0.02, 9.33], [-5.61, 1.85, 9.33], [-5.64, -0.06, 10.62], [-7.41, 1.94, 11.49], [-5.59, 0.0, 13.37], [-7.46, 1.86, 14.22], [-7.46, 0.0, 15.52], [-5.59, 1.86, 15.52], [-5.59, 0.0, 16.82], [-7.46, 1.86, 17.67], [-5.57, 0.14, 19.54], [-7.38, 1.82, 20.41], [-7.45, -0.02, 21.7], [-5.58, 1.85, 21.71], [-5.62, -0.12, 23.02], [-7.67, 1.98, 23.79], [-5.46, 3.9, 7.2], [-7.56, 5.47, 8.02], [-7.47, 3.71, 9.33], [-5.61, 5.58, 9.33], [-5.64, 3.67, 10.62], [-7.41, 5.67, 11.49], [-5.59, 3.73, 13.37], [-7.46, 5.59, 14.22], [-7.46, 3.73, 15.52], [-9.32, -5.59, 15.52], [-5.59, 3.73, 16.82], [-7.46, 5.59, 17.67], [-5.49, 3.58, 19.55], [-7.52, 5.6, 20.42], [-7.44, 3.72, 21.68], [-5.57, 5.57, 21.67], [-5.61, 3.78, 23.0], [-7.12, 5.49, 23.79], [-9.19, 0.17, 7.2], [-3.83, -5.71, 8.02], [-3.74, -7.48, 9.33], [-1.88, -5.61, 9.33], [-9.37, -0.06, 10.62], [-3.68, -5.52, 11.49], [-9.32, 0.0, 13.37], [-3.73, -5.59, 14.22], [-3.73, -7.46, 15.52], [-1.86, -5.59, 15.52], [-9.32, 0.0, 16.82], [-3.73, -5.59, 17.67], [-9.3, -0.18, 19.54], [-3.8, -5.6, 20.41], [-3.73, -7.45, 21.7], [-9.31, 1.84, 21.64], [-9.37, 0.03, 22.99], [-3.41, -5.58, 23.82], [-1.73, -3.56, 7.2], [-3.83, -1.98, 8.02], [-3.74, -3.75, 9.33], [-1.88, -1.88, 9.33], [-1.91, -3.79, 10.62], [-3.68, -1.79, 11.49], [-1.86, -3.73, 13.37], [-3.73, -1.86, 14.22], [-3.73, -3.73, 15.52], [-1.86, -1.86, 15.52], [-1.86, -3.73, 16.82], [-3.73, -1.86, 17.67], [-1.9, -3.54, 19.55], [-3.67, -1.89, 20.4], [-3.73, -3.73, 21.7], [-1.87, -1.86, 21.73], [-1.82, -3.88, 23.01], [-4.02, -1.79, 23.8], [-1.73, 0.17, 7.2], [-3.83, 1.75, 8.02], [-3.74, -0.02, 9.33], [-1.88, 1.85, 9.33], [-1.91, -0.06, 10.62], [-3.68, 1.94, 11.49], [-1.86, 0.0, 13.37], [-3.73, 1.86, 14.22], [-3.73, 0.0, 15.52], [-1.86, 1.86, 15.52], [-1.86, 0.0, 16.82], [-3.73, 1.86, 17.67], [-1.81, -0.13, 19.56], [-3.8, 1.87, 20.41], [-3.74, -0.01, 21.72], [-5.57, -9.34, 21.71], [-1.93, 0.02, 22.97], [-3.41, 1.87, 23.86], [-5.46, -7.28, 7.2], [-7.56, -5.71, 8.02], [-3.74, 3.71, 9.33], [-5.61, -5.61, 9.33], [-5.64, -7.52, 10.62], [-7.41, -5.52, 11.49], [-5.59, -7.46, 13.37], [-7.46, -5.59, 14.22], [-3.73, 3.73, 15.52], [-5.59, -5.59, 15.52], [-5.59, -7.46, 16.82], [-7.46, -5.59, 17.67], [-5.61, -7.32, 19.56], [-7.38, -5.63, 20.42], [-3.71, 3.71, 21.72], [-5.59, -5.59, 21.74], [-5.58, -7.57, 23.03], [-7.76, -5.56, 23.86], [-9.19, -3.56, 7.2], [-3.83, -9.44, 8.02], [-0.02, -0.02, 9.33], [-9.34, -1.88, 9.33], [-9.37, -3.79, 10.62], [-3.68, -9.25, 11.49], [-9.32, -3.73, 13.37], [-3.73, -9.32, 14.22], [0.0, 0.0, 15.52], [-9.32, -1.86, 15.52], [-9.32, -3.73, 16.82], [-3.73, -9.32, 17.67], [-9.35, -3.58, 19.57], [-3.67, -9.36, 20.42], [-7.45, 7.44, 21.75], [-9.32, -1.87, 21.74], [-9.29, -3.87, 23.01], [-3.8, -9.02, 23.85], [-7.38, -4.41, 46.63], [-5.65, -1.41, 46.43], [-6.32, -3.22, 45.57], [-2.05, -1.92, 45.17], [-4.68, -3.88, 44.55], [-4.33, -1.51, 44.57], [-8.81, -0.97, 44.66], [-3.91, -10.34, 44.79], [-7.41, -2.2, 43.89], [-1.68, -0.27, 44.07], [-5.97, -1.13, 42.89], [-4.16, -7.42, 43.02], [-3.47, 0.6, 43.7], [-10.14, -1.92, 42.88], [-7.09, 4.99, 42.64], [-8.35, -3.54, 42.69], [-1.8, -5.08, 42.71], [-0.94, -1.02, 42.11], [-2.76, -6.62, 41.81], [-3.93, -10.58, 41.16], [-6.35, 2.2, 41.0], [-9.09, -0.66, 41.08], [-8.27, 3.7, 40.93], [-5.15, -4.5, 40.74], [-2.4, -1.89, 41.03], [-7.7, -6.63, 40.74], [-3.69, -5.68, 40.04], [-5.55, 3.64, 39.85], [-2.11, -4.78, 39.14], [-7.92, -3.69, 39.03], [-7.02, 4.8, 39.12], [-6.41, -5.6, 38.96], [-3.45, 1.24, 38.81], [-4.51, -7.11, 38.88], [-5.58, -1.32, 38.79], [-4.61, 2.71, 38.09], [-6.48, -2.88, 37.88], [-7.44, -6.91, 37.18], [-2.64, -1.51, 37.09], [-5.32, -4.36, 37.15], [-4.56, -0.0, 37.01], [-8.89, -0.79, 36.85], [-6.05, 1.9, 36.94], [-3.96, -10.38, 36.83], [-7.41, -1.95, 36.12], [-1.82, -0.09, 35.93], [-5.84, -1.05, 35.22], [-4.19, -7.42, 35.12], [-3.29, 1.08, 35.21], [-10.14, -1.87, 35.04], [-7.18, 4.97, 34.9], [-8.24, -3.38, 34.97], [-1.85, -5.05, 34.87], [-0.89, -1.02, 34.18], [-2.75, -6.61, 33.96], [-3.71, -10.64, 33.26], [-6.37, 2.22, 33.17], [-9.05, -0.63, 33.24], [-8.29, 3.73, 33.09], [-5.16, -4.52, 32.93], [-2.32, -1.83, 33.02], [-7.69, -6.65, 32.91], [-3.69, -5.68, 32.21], [-5.53, 3.63, 32.0], [-2.11, -4.77, 31.31], [-8.06, -3.83, 30.8], [-7.01, 4.8, 31.3], [-6.38, -5.64, 31.1], [-3.51, 1.13, 31.05], [-4.47, -7.13, 31.05], [-5.85, -1.34, 30.82], [-4.59, 2.64, 30.27], [-6.53, -2.94, 29.81], [-7.29, -7.05, 29.36], [-2.74, -1.72, 29.62], [-5.2, -4.4, 29.36], [-4.5, -0.11, 29.2], [-9.0, -1.31, 28.25], [-5.96, 1.84, 29.03], [-3.97, -10.55, 29.37], [-7.21, -2.16, 27.85], [-1.7, -0.46, 28.43], [-5.65, -1.05, 27.2], [-3.04, 0.74, 27.48], [-9.82, -3.53, 27.63], [-6.32, 5.3, 27.75], [-7.6, -3.81, 26.74], [-0.63, -1.61, 26.86], [-3.81, -10.98, 25.87], [-1.82, -2.91, 26.1]], "largest_force_eV_per_A": 0.05}, "notes_on_the_results": {"warnings": ["TiP₂S₆'s bare levels, and so the dipole, are those of its partly filled plane, and may be far from a real surface's. So may the line-up, where the crystals hardly bond.", "The joined cell has rearranged, moving an atom of Ti in TiP₂S₆ by 1.7 Å, and another search could end elsewhere.", "Alone, the slab of TiP₂S₆ has rearranged, moving an atom of Ti by 1.6 Å, much as in the joined cell. Its bare levels are that slab's, and the work is measured against it.", "The comparison with measurements had no search of the whole zone, and took every spin–orbit shift from r²SCAN, so it doesn't test how the edges of BiOF are found here."]}, "run_times": ["structure search with the learned potential PET-MAD and D3 (234 atoms): 1,088 s on 16 vCPUs (AMD EPYC).", "r²SCAN+rVV10 potentials and edges of a bulk crystal in our DFT code, 2 runs (6 to 18 atoms): 4 to 48 s each on 16 vCPUs (AMD EPYC, Intel Xeon).", "HSE06 band edges of a bulk crystal in our DFT code, 2 runs (6 to 18 atoms): 6 to 22 s each on 16 vCPUs (AMD EPYC).", "r²SCAN+rVV10 relaxation of a slab in our DFT code, 3 runs (90 to 234 atoms): 68 to 1,910 s each on 16 vCPUs (Intel Xeon).", "r²SCAN+rVV10 single point of a slab in our DFT code, 3 runs (90 to 234 atoms): 70 to 228 s each on 16 vCPUs (Intel Xeon).", "HSE06 band edges of BiOF, at listed points and over the zone, in our DFT code (6 atoms): 12 s on 16 vCPUs (AMD EPYC).", "HSE06 band edges of BiOF over the zone, without and with spin–orbit coupling, each started from r²SCAN, in our DFT code (6 atoms): 38 s on 16 vCPUs (Intel Xeon).", "HSE06 band edges of TiP₂S₆, at listed points and over the zone, in our DFT code (18 atoms): 31 s on 16 vCPUs (AMD EPYC)."]}